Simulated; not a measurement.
{"formula": "FrRbTe5", "space_group": "Cm", "property": "orbital make-up of the electronic states", "method": {"name": "r²SCAN+rVV10, with Löwdin's projections of the states", "program": "our DFT code", "known_error": "In our tests on 61 crystals, our DFT code and VASP agreed within 0.05 eV on a centre and 1 point on a share nine times in ten, but another choice of orbitals often changes a share by 10 to 60% of itself, and typically moves a centre by 0.1 eV, or by 0.3 for an early metal's d and 0.7 for a metal's p."}, "notes": ["Our DFT code projects the states on free atoms' orbitals, made orthogonal by Löwdin's method, and our own script averages over energy, so counts and shares are approximate.", "A shell's centre is the mean energy of the middle 80% of its filled states, over all its element's atoms, and its marks are the means around their 10% and 90% points. Its count includes its share of the bonds, so a formally empty shell has one too.", "Energies are from the valence-band top, and states are counted down to −17 eV. A shell may have gaps between its marks, so its centre is a mean and needn't be a level. Weight in a distant band can pull a mark far out, and the centre too.", "The shares of the highest filled and the lowest empty state are means over any states that are degenerate with them. Those within 0.3 eV can differ, since a flatter band nearby can outweigh that state.", "The rest of the states lies in shells that aren't named, such as most elements' outer s, or in no orbital, as between the atoms. Most metals' empty p shells aren't projected on, so their neighbours' counts and shares take in part of that weight.", "These states are calculated without spin–orbit coupling, which would split Rb 4p and Te 5p.", "The remaining notes are on the crystal's structure and ground state.", "Nearly all the compounds of Fr from which the hull is built are copies of like elements' compounds, so a missing competing phase is likelier than usual.", "Without spin–orbit coupling, a narrow gap in r²SCAN+rVV10 of a compound of Sb, Te, Hg or Tl can be too wide as well as too narrow."], "structure": {"cell": {"a": 12.064, "b": 9.336, "c": 5.774, "beta": 117.94}, "sites": [["Fr", "2a", 0, 0, 0], ["Rb", "2a", 0.36, 0, 0.718], ["Te", "2a", 0.6794, 0, 0.3612], ["Te", "4b", 0.0899, 0.2693, 0.6036], ["Te", "4b", 0.2745, 0.2637, 0.1271]], "relaxed_in": "r²SCAN+rVV10", "starting_structure": "a guess, made by putting other elements into another crystal's structure, with its cell estimated from like compounds, by learned potentials and a fit to DFT's volumes"}, "values": {"filled_shells": {"Rb 4p": {"electrons_per_atom": 6.0, "centre_eV": -11.58, "lower_mark_eV": -11.8, "upper_mark_eV": -11.5}, "Te 5s": {"electrons_per_atom": 1.9, "centre_eV": -10.96, "lower_mark_eV": -12.7, "upper_mark_eV": -7.4}, "Te 5p": {"electrons_per_atom": 4.3, "centre_eV": -2.45, "lower_mark_eV": -5.4, "upper_mark_eV": -0.7}}, "shares_within_0.3_eV_of_the_valence_band_top_percent": {"Te 5p": 95, "Te 5s": 2, "the rest": 3}, "shares_within_0.3_eV_of_the_conduction_band_bottom_percent": {"Te 5p": 85, "Te 5s": 10, "the rest": 5}, "shares_of_the_highest_filled_state_percent": {"Te 5p": 99, "the rest": 1}, "shares_of_the_lowest_empty_state_percent": {"Te 5p": 85, "Te 5s": 11, "the rest": 3}}, "ground_state": {"method": "r²SCAN+rVV10", "program": "our DFT code", "energy_above_hull_meV_per_atom": 8, "magnetic_order": "none"}, "notes_on_the_results": {"notes": ["The highest energy at which Rb 4p holds most of the states is −11.40 eV, with no empty range between that and the next filled states."]}, "run_times": {"this_property": ["Our DFT code, r²SCAN+rVV10 single point with density of states (7 atoms, 96 k-points, 704-point k-mesh for the density of states): 83 s on 16 vCPUs (Intel Xeon)."]}}